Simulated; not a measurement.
{"series": "Adsorption of SiH3(NEt2) on bare oxides", "what_changes": "the oxide", "about": "These values are gathered from the members' own records, and the series may have further members that aren't given here. A pair of members is compared in the methods that have both. The methods disagree on it if two put it in opposite orders, each by more than any stated margin, and it's otherwise too close to tell if one is within that margin. Signs are counted likewise. A percentage is null where the mean size is within the margin. Agreement between methods doesn't show that they're right.", "quantities": [{"quantity": "adsorption energy, in eV", "methods_and_checks": ["Plane-wave PAW DFT, with one adsorbate in a periodic slab's cell. A learned potential proposed the poses, r²SCAN+rVV10 relaxed the best, and the other functionals took its lowest structure, which they relaxed again on metals and left as it was elsewhere, so another form may be lower in them. Each value is for the lowest structure found in which the adsorbate stays whole, counted from the clean slab and the free adsorbate, and is negative for binding. A member that reacted in every start, or in effect in its lowest structure, is missing. Reactions weren't searched for and no barrier was calculated, so a member with no remark on a lower product may be only metastable too. Members can also differ in their cell, as each one's coverage shows, and unlike surfaces in their slab's thickness and in how fully they're ended."], "members": [{"member": "bare α-Al₂O₃(0001)", "note": "0.7 per nm²; Si bonded to the surface's O at 1.72 Å, with 1 Si–H bond much stretched; the search also met a lower product of a reaction, at -2.62 eV in r²SCAN+rVV10; its class is unchecked against measurements; its own record has a doubt", "r²SCAN+rVV10": -2.4, "rev-vdW-DF2": -2.18, "RPBE-D3": -2.2, "HSE06-D3": -2.57, "ωB97M-V": -2.41}, {"member": "bare anatase TiO₂(101)", "note": "0.9 per nm²; N bonded to the surface's Ti at 2.43 Å; its class is unchecked against measurements", "r²SCAN+rVV10": -1.03, "rev-vdW-DF2": -0.84, "RPBE-D3": -0.97, "HSE06-D3": -1.16, "ωB97M-V": -1.11}, {"member": "bare monoclinic ZrO₂(-111)", "note": "0.8 per nm²; Si bonded to the surface's O at 1.68 Å; its class is unchecked against measurements", "r²SCAN+rVV10": -1.77, "rev-vdW-DF2": -1.38, "RPBE-D3": -1.31, "HSE06-D3": -1.98, "ωB97M-V": -1.89}, {"member": "bare monoclinic HfO₂(-111)", "note": "0.8 per nm²; Si bonded to the surface's O at 1.67 Å; its class is unchecked against measurements", "r²SCAN+rVV10": -1.9, "rev-vdW-DF2": -1.45, "RPBE-D3": -1.36, "HSE06-D3": -2.04, "ωB97M-V": -2.0}], "agreement": {"margin": 0.05, "all methods": {"on_each_member's_sign": {"agree": 4, "disagree": 0}, "on_each_pair's_order": {"agree": 5, "disagree": 0, "too_close_to_tell": 1}}, "rev-vdW-DF2 against r²SCAN+rVV10": {"on_each_member's_sign": {"agree": 4, "disagree": 0}, "on_each_pair's_order": {"agree": 6, "disagree": 0}, "mean_difference": 0.312, "mean_absolute_difference_as_percent_of_the_mean_size": 17.6, "mean_absolute_difference_in_changes_between_members_as_percent_of_their_mean_size": 22.4}, "RPBE-D3 against r²SCAN+rVV10": {"on_each_member's_sign": {"agree": 4, "disagree": 0}, "on_each_pair's_order": {"agree": 5, "disagree": 0, "too_close_to_tell": 1}, "mean_difference": 0.315, "mean_absolute_difference_as_percent_of_the_mean_size": 17.7, "mean_absolute_difference_in_changes_between_members_as_percent_of_their_mean_size": 40.1}, "HSE06-D3 against r²SCAN+rVV10": {"on_each_member's_sign": {"agree": 4, "disagree": 0}, "on_each_pair's_order": {"agree": 6, "disagree": 0}, "mean_difference": -0.162, "mean_absolute_difference_as_percent_of_the_mean_size": 9.2, "mean_absolute_difference_in_changes_between_members_as_percent_of_their_mean_size": 6.4}, "ωB97M-V against r²SCAN+rVV10": {"on_each_member's_sign": {"agree": 4, "disagree": 0}, "on_each_pair's_order": {"agree": 6, "disagree": 0}, "mean_difference": -0.0775, "mean_absolute_difference_as_percent_of_the_mean_size": 4.4, "mean_absolute_difference_in_changes_between_members_as_percent_of_their_mean_size": 8.3}}}]}